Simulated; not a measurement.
{"reaction": "PtF6 + H → PtF5 + HF", "what": "Abstraction in the gas: H takes F from Pt.", "about": "One reaction of two uncharged molecules in the gas. The first is a precursor for atomic layer or chemical vapour deposition, a fragment of one or the product of its earlier exchanges, and the other a co-reactant, etchant, by-product or radical that it may meet. Such reactions run where doses overlap, and are only analogues of those on a surface. The reaction was listed by rule, so the same pair may react faster in another way, and its molecules may never have been made. Each is taken as a monomer, though some, such as BH3 and many of Al's, dimerise. Formulas show which atoms are joined, and no multiple bonds.", "method": {"program": "PySCF 2.15.1, in Gaussian basis sets with density fitting. Elements beyond Kr have scalar-relativistic core potentials, and lighter ones no relativity.", "search": "The learned potential OrbMol-v2 searched each molecule's shapes, conformers and spins. It sought the path from random guesses with the bonds half made, and by drawing the free molecules together, and followed each saddle down on both sides. Isomers of one complex are taken to interconvert freely.", "structures": "The lowest few forms of each molecule and the lowest path's saddles were relaxed in ωB97X-D3(BJ), in def2-TZVP with def2-SVP on C and H. So were that path's intermediates, and the reactants' complex and the deepest one where the potential binds them by over 34 kJ/mol, in one whole spin. That functional also gave the harmonic vibrations (by finite differences), the dipoles, the Mayer bond orders and the Hirshfeld charges, whose free atoms are spherical, spin-restricted Hartree–Fock ones.", "energies": "Single points on those structures in def2-TZVPD, with no counterpoise correction. ωB97M-V is the main method, and each molecule has the spin that is lowest in it. Open shells are unrestricted, and so is a singlet saddle, pair's complex or molecule with a partly filled d shell, where ωB97X-D3(BJ) finds that lower. Those states were tested for stability only in that functional, from which the others start. The d⁰ molecules of Cr, Ru and Os were tested too, unless a doubt says otherwise, but are taken as open shells only where all four functionals prefer that by 8 kJ/mol or more, since exact exchange favours it. Other singlet molecules are restricted and untested. r²SCAN has no exact exchange, and usually puts barriers too low. Spin–orbit coupling is left out, but for the levels of free O, OH and halogen atoms, which are from separate first-order PBE0 runs in our DFT code.", "CCSD(T)": "On restricted Hartree–Fock orbitals with a frozen core, in def2-TZVPP, plus MP2's change on going to def2-QZVPP. It isn't extrapolated to a complete basis. Transition metals' outer s and p shells, and the d shells of Ga to Br and In to I, are correlated in these valence bases with no counterpoise correction, which overbinds their saddles and complexes (by up to 26 kJ/mol, or 39%, in a few tests in MP2).", "thermal_terms": "Ideal gases at 1 bar, of rigid rotors with unscaled harmonic vibrations, each in one conformer. The entropy of modes under about 100 cm⁻¹ is damped by Grimme's formula. All the methods share these terms."}, "known_errors": ["Against measurements on small molecules, ωB97M-V missed three of our five marks. Its reaction enthalpies are off by 7 kJ/mol on average (8%) in 27 cases with no transition metal, which passed, and by 20 (24%) in 14 with one, which missed. Its 16 rates of abstraction are off threefold on average, which passed. Its 12 other rates are off twentyfold, and their changes between like cases by 106%, which missed. The worst are its only two of transition metals: Ti(NMe2)4 with NH3 is ten million times too slow, for no known reason, and Fe(CO)4 with H2, which changes spin, 20,000 times too fast. Its 20 activation energies are off by 7 kJ/mol (42%), which missed. In that order CCSD(T), which lacks that Ti case, is off by 6%, 16%, elevenfold, eightfold and 21%. Four more cases have no calculated rate. Nearly all the rates are of silanes and germanes, and none is of Mo, W, Ru, Rh or Ir, nor of an exchange between centres, a silylation, an addition to an oxo or a transfer of O.", "In 47 random cases with a rate, most of them small, a separate search from other random starts gave one over ten times higher in 1 (2%), by 300,000 times, and over ten times lower in 2.", "DFT refines only the potential's lowest saddle for a stage, unless that fails. "], "molecules": {"PtF6": {"spin": "triplet", "other_spins_over_it_kJ_mol": {"singlet, as one determinant that mixes spins (⟨S²⟩ is 1.00 in ωB97M-V), so the pure spin's gap can be twice this": {"ωB97M-V": 18.5, "PW6B95-D3(BJ)": 15.6, "PBE0-D3(BJ)": 16.4, "r²SCAN-D4": 15.9}}, "reacting_bonds": ["Pt–F 1.82 Å, order 0.93"], "charges_e": ["Pt +1.05"], "dipole_D": 0.0, "symmetry_number": 24}, "H": {"spin": "doublet", "dipole_D": 0.0, "symmetry_number": 1}, "PtF5": {"spin": "doublet", "charges_e": ["Pt +1.01"], "dipole_D": 1.74, "symmetry_number": 4}, "HF": {"spin": "singlet", "reacting_bonds": ["H–F 0.93 Å, order 0.97"], "dipole_D": 1.9, "symmetry_number": 1}}, "reaction_enthalpy_at_298_K_kJ_mol": {"ωB97M-V": -391.6, "PW6B95-D3(BJ)": -367.8, "PBE0-D3(BJ)": -350.0, "r²SCAN-D4": -293.0, "CCSD(T)": -388.8, "range": "98.6 kJ/mol, 28% of their mean size", "signs": "agree"}, "of_which_zero_point_kJ_mol": 15.6, "reaction_entropy_at_298_K_J_mol_K": 60.7, "ωB97M-V_reaction_free_energy_at_1_bar_kJ_mol": {"100 °C": -414.0, "200 °C": -419.5, "300 °C": -424.7, "400 °C": -429.7}, "paths": [{"whole_spin": "doublet", "tries": 240, "path": "The lowest found, which DFT didn't confirm whole, so it has no rate. A lower one may exist.", "stages": [{"no_saddle_in_DFT": "The potential has one between the reactants' complex and the products' complex. DFT converged no saddle from it.", "electronic_energy_of_the_potentials_saddle_over_the_free_reactants_kJ_mol": {"ωB97M-V": 4.2, "PW6B95-D3(BJ)": -10.1, "PBE0-D3(BJ)": -8.8, "r²SCAN-D4": -18.1, "range": "22.3 kJ/mol, 217% of their mean size", "signs": "differ"}}], "lowest_complexes_found": [{"what": "the products' complex", "enthalpy_over_the_free_reactants_at_298_K_kJ_mol": {"ωB97M-V": -486.0, "PW6B95-D3(BJ)": -455.6, "PBE0-D3(BJ)": -438.3, "r²SCAN-D4": -390.7, "range": "95.3 kJ/mol, 22% of their mean size", "signs": "agree"}, "entropy_at_298_K_J_mol_K": -69.5, "parting": ["Pt–F 2.15 Å, order 0.29"], "forming": ["H–F 0.95 Å, order 0.89"], "charge_on_the_first_reactants_atoms_e": -0.27, "spin_on_them": 1.0}]}], "doubts": ["An open 5d shell has strong spin–orbit coupling, which is left out, and can move these energies by tens of kJ/mol."], "run_times": ["search over shapes, conformers and spins, with the learned potential OrbMol-v2, 3 runs (2 to 7 atoms): 12 to 31 s each on 4 vCPUs (AMD EPYC, Intel Xeon).", "ωB97X-D3(BJ) relaxations and vibrations, and single points in four functionals, in PySCF, 2 runs (6 to 7 atoms): 1,900 to 4,288 s each on 16 vCPUs (AMD EPYC).", "ωB97X-D3(BJ) relaxations and vibrations, and single points in four functionals, in PySCF, 2 runs (1 to 2 atoms): 3 to 10 s each on 4 vCPUs (AMD EPYC).", "search for a reaction's path, with the learned potential OrbMol-v2, 2 runs (8 atoms): 256 to 442 s each on 16 vCPUs (AMD EPYC).", "ωB97X-D3(BJ) saddle search and vibrations, and single points in four functionals, in PySCF (8 atoms): 8,602 s on 8 vCPUs (AMD EPYC).", "ωB97X-D3(BJ) relaxation of a complex, its vibrations, and single points in four functionals, in PySCF (8 atoms): 708 s on 8 vCPUs (AMD EPYC).", "CCSD(T) in a triple-zeta basis, and MP2 in that and a quadruple-zeta one, in PySCF, 2 runs (6 to 7 atoms): 2,470 to 3,444 s each on 16 vCPUs (AMD EPYC).", "CCSD(T) in a triple-zeta basis, and MP2 in that and a quadruple-zeta one, in PySCF, 2 runs (1 to 2 atoms): 2 to 4 s each on 4 vCPUs (AMD EPYC)."]}